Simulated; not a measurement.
{"formula": "CaCu8P4", "space_group": "I4/m", "property": "plasma frequency and Fermi velocity", "method": {"name": "r²SCAN", "program": "The DFT code and BoltzTraP2 26.3.1", "known_error": "In our tests on 28 metals, its plasma frequencies missed the measured ones by 13% in the median and were mostly too high, most of all in the magnets Fe and FeSn, at 1.7 and 2.6 times the measured."}, "notes": ["BoltzTraP2 interpolated the bands from 1311 irreducible k-points. The sums over the Fermi surface are at 300 K, without spin–orbit coupling. The plasma frequency is Drude's, unscreened. All electrons are taken to have one mean free path λ, which isn't calculated. Correlations that make electrons heavier are left out."], "values": {"plasma_frequency_eV": 3.45, "rms_fermi_velocity_1e5_m_per_s": 4.77, "resistivity_times_mean_free_path_1e-16_ohm_m2": 20.4, "lowest_plasma_frequency_eV": 2.73, "highest_plasma_frequency_eV": 4.57, "resistivity_times_mean_free_path_along_best_axis_1e-16_ohm_m2": 12.2, "resistivity_times_mean_free_path_along_worst_axis_1e-16_ohm_m2": 30.7}, "structure": {"cell": {"a": 10.027, "c": 3.766}, "sites": [["Ca", "2a", 0, 0, 0], ["Cu", "8h", 0.0183, 0.3659, 0], ["Cu", "8h", 0.2255, 0.6655, 0], ["P", "8h", 0.2428, 0.4295, 0]], "relaxed_in": "r²SCAN", "starting_structure": "a guess, made by putting other elements into another crystal's structure, and relaxing or resizing it with learned potentials"}, "ground_state": {"method": "r²SCAN", "program": "dft", "energy_above_hull_meV_per_atom": 59, "magnetic_order": "none"}, "notes_on_the_results": {"notes": ["The plasma frequency is 2.73 eV in the ab plane and 4.57 along c, with a root mean square of 3.45. On their own k-mesh, these sums have 0.29 states per eV and atom at the Fermi level.", "The resistivity times λ is 30.7 × 10⁻¹⁶ Ω m² in the ab plane and 12.2 along c, with a harmonic mean of 20.4."]}, "run_times": {"this_property": ["r²SCAN single point with band energies, 8 runs (13 atoms, 324 k-points): from 7 s (bands at 56 k-points) to 58 s (bands at 320 k-points) on 16 vCPUs, summing to 3.6 min.", "BoltzTraP2, band interpolation and Boltzmann transport, 4 runs (13 atoms, 7 bands): from 3 s (404 irreducible k-points) to 9 s (1,311 irreducible k-points) on 4 vCPUs (AMD EPYC), summing to 20 s.", "Together these used 60 vCPU-minutes."]}}